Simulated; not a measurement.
{"series": "Os2Al3 (Os2Al3 type) with any excess held in solution", "what_changes": "the composition", "about": "These values are gathered from the members' own records, and the series may have further members that aren't given here. A pair of members is compared in the methods that have both. The methods disagree on it if two put it in opposite orders, each by more than any stated margin, and it's otherwise too close to tell if one is within that margin. Signs are counted likewise. A percentage is null where the mean size is within the margin. Agreement between methods doesn't show that they're right.", "quantities": [{"quantity": "the activation energy for carrying Al through the bulk, in the direction where it's least, in eV", "methods_and_checks": ["Plane-wave DFT, on the structures of each member's meta-GGA, which began from a learned potential's search. PBEsol and RPBE are single points. An activation energy is the slope of the net transport's Arrhenius plot at 300 °C, with dilute defects in equilibrium, and includes their formation. In a compound a tracer's can be lower. This method missed its lab check. The main method differed from the measured values of 12 energies of vacancies' formation and migration by 12% on average; 5 elements' activation energies of self-diffusion by 3% on average; 5 elements' diffusion coefficients at high temperatures by a factor of 6.9 on average (all too low); 7 tracers' activation energies in compounds by 27% on average (5 too high); and 4 tracers' diffusion coefficients in compounds by a factor of 110 on average (all too low). Those are in Al, Co, Cu, Mo, MoSi2, Ni2Si, Ni3Al, NiAl, TiAl and W, and we found no firm value for Ru, Rh or Ir. Only the compounds' tracers were outside our limits. Compounds were taken as exactly stoichiometric, though a slight excess of one element can move their energies by more than these misses."], "members": [{"member": "0.2 at.% more Os", "note": "For the Os antisite with a vacancy: The potential's search left paths untried or unsettled that might be lower along c. The search found other magnetic states, lower by up to 0.31 eV in r²SCAN and 0.13 eV in RPBE. Their energies are used, but their structures weren't relaxed again. r²SCAN tends to overstate metals' magnetism. Among the single defects, which set the chemical potentials: The search found other magnetic states, lower by up to 0.41 eV in r²SCAN, 0.12 eV in PBEsol and 0.20 eV in RPBE. Their energies are used, but their structures weren't relaxed again. r²SCAN tends to overstate metals' magnetism.", "r²SCAN": 2.99, "PBEsol": 2.68, "RPBE": 2.52}, {"member": "stoichiometric", "note": "For the Al antisite with a vacancy: The potential's search left paths untried or unsettled that might be lower along c. Among the single defects, which set the chemical potentials: The search found other magnetic states, lower by up to 0.41 eV in r²SCAN, 0.12 eV in PBEsol and 0.20 eV in RPBE. Their energies are used, but their structures weren't relaxed again. r²SCAN tends to overstate metals' magnetism.", "r²SCAN": 3.52, "PBEsol": 3.26, "RPBE": 3.04}, {"member": "0.2 at.% more Al", "note": "For the Al antisite with a vacancy: The potential's search left paths untried or unsettled that might be lower along c. Among the single defects, which set the chemical potentials: The search found other magnetic states, lower by up to 0.41 eV in r²SCAN, 0.12 eV in PBEsol and 0.20 eV in RPBE. Their energies are used, but their structures weren't relaxed again. r²SCAN tends to overstate metals' magnetism.", "r²SCAN": 3.04, "PBEsol": 2.92, "RPBE": 2.64}], "agreement": {"margin": 0.05, "all methods": {"on_each_member's_sign": {"agree": 3, "disagree": 0}, "on_each_pair's_order": {"agree": 2, "disagree": 0, "too_close_to_tell": 1}}, "PBEsol against r²SCAN": {"on_each_member's_sign": {"agree": 3, "disagree": 0}, "on_each_pair's_order": {"agree": 2, "disagree": 0, "too_close_to_tell": 1}, "mean_difference": -0.23, "mean_absolute_difference_as_percent_of_the_mean_size": 7.2, "mean_absolute_difference_in_changes_between_members_as_percent_of_their_mean_size": 35.8}, "RPBE against r²SCAN": {"on_each_member's_sign": {"agree": 3, "disagree": 0}, "on_each_pair's_order": {"agree": 2, "disagree": 0, "too_close_to_tell": 1}, "mean_difference": -0.45, "mean_absolute_difference_as_percent_of_the_mean_size": 14.1, "mean_absolute_difference_in_changes_between_members_as_percent_of_their_mean_size": 15.1}}}, {"quantity": "the activation energy for carrying Os through the bulk, in the direction where it's least, in eV", "methods_and_checks": ["Plane-wave DFT, on the structures of each member's meta-GGA, which began from a learned potential's search. PBEsol and RPBE are single points. An activation energy is the slope of the net transport's Arrhenius plot at 300 °C, with dilute defects in equilibrium, and includes their formation. In a compound a tracer's can be lower. This method missed its lab check. The main method differed from the measured values of 12 energies of vacancies' formation and migration by 12% on average; 5 elements' activation energies of self-diffusion by 3% on average; 5 elements' diffusion coefficients at high temperatures by a factor of 6.9 on average (all too low); 7 tracers' activation energies in compounds by 27% on average (5 too high); and 4 tracers' diffusion coefficients in compounds by a factor of 110 on average (all too low). Those are in Al, Co, Cu, Mo, MoSi2, Ni2Si, Ni3Al, NiAl, TiAl and W, and we found no firm value for Ru, Rh or Ir. Only the compounds' tracers were outside our limits. Compounds were taken as exactly stoichiometric, though a slight excess of one element can move their energies by more than these misses."], "members": [{"member": "0.2 at.% more Os", "note": "For the Os antisite with a vacancy: The potential's search left paths untried or unsettled that might be lower along c. The search found other magnetic states, lower by up to 0.31 eV in r²SCAN and 0.13 eV in RPBE. Their energies are used, but their structures weren't relaxed again. r²SCAN tends to overstate metals' magnetism. Among the single defects, which set the chemical potentials: The search found other magnetic states, lower by up to 0.41 eV in r²SCAN, 0.12 eV in PBEsol and 0.20 eV in RPBE. Their energies are used, but their structures weren't relaxed again. r²SCAN tends to overstate metals' magnetism.", "r²SCAN": 3.04, "PBEsol": 2.59, "RPBE": 2.44}, {"member": "stoichiometric", "note": "For the Al antisite with a vacancy: The potential's search left paths untried or unsettled that might be lower along c. Among the single defects, which set the chemical potentials: The search found other magnetic states, lower by up to 0.41 eV in r²SCAN, 0.12 eV in PBEsol and 0.20 eV in RPBE. Their energies are used, but their structures weren't relaxed again. r²SCAN tends to overstate metals' magnetism.", "r²SCAN": 4.39, "PBEsol": 4.22, "RPBE": 3.87}, {"member": "0.2 at.% more Al", "note": "For the Al antisite with a vacancy: The potential's search left paths untried or unsettled that might be lower along c. Among the single defects, which set the chemical potentials: The search found other magnetic states, lower by up to 0.41 eV in r²SCAN, 0.12 eV in PBEsol and 0.20 eV in RPBE. Their energies are used, but their structures weren't relaxed again. r²SCAN tends to overstate metals' magnetism.", "r²SCAN": 3.04, "PBEsol": 2.91, "RPBE": 2.64}], "agreement": {"margin": 0.05, "all methods": {"on_each_member's_sign": {"agree": 3, "disagree": 0}, "on_each_pair's_order": {"agree": 2, "disagree": 0, "too_close_to_tell": 1}}, "PBEsol against r²SCAN": {"on_each_member's_sign": {"agree": 3, "disagree": 0}, "on_each_pair's_order": {"agree": 2, "disagree": 0, "too_close_to_tell": 1}, "mean_difference": -0.25, "mean_absolute_difference_as_percent_of_the_mean_size": 7.2, "mean_absolute_difference_in_changes_between_members_as_percent_of_their_mean_size": 23.7}, "RPBE against r²SCAN": {"on_each_member's_sign": {"agree": 3, "disagree": 0}, "on_each_pair's_order": {"agree": 2, "disagree": 0, "too_close_to_tell": 1}, "mean_difference": -0.507, "mean_absolute_difference_as_percent_of_the_mean_size": 14.5, "mean_absolute_difference_in_changes_between_members_as_percent_of_their_mean_size": 14.8}}}, {"quantity": "the activation energy for carrying whole formula units through the bulk, in the direction where it's least, in eV", "methods_and_checks": ["Plane-wave DFT, on the structures of each member's meta-GGA, which began from a learned potential's search. PBEsol and RPBE are single points. An activation energy is the slope of the net transport's Arrhenius plot at 300 °C, with dilute defects in equilibrium, and includes their formation. In a compound a tracer's can be lower. This method missed its lab check. The main method differed from the measured values of 12 energies of vacancies' formation and migration by 12% on average; 5 elements' activation energies of self-diffusion by 3% on average; 5 elements' diffusion coefficients at high temperatures by a factor of 6.9 on average (all too low); 7 tracers' activation energies in compounds by 27% on average (5 too high); and 4 tracers' diffusion coefficients in compounds by a factor of 110 on average (all too low). Those are in Al, Co, Cu, Mo, MoSi2, Ni2Si, Ni3Al, NiAl, TiAl and W, and we found no firm value for Ru, Rh or Ir. Only the compounds' tracers were outside our limits. Compounds were taken as exactly stoichiometric, though a slight excess of one element can move their energies by more than these misses."], "members": [{"member": "0.2 at.% more Os", "note": "For the Os antisite with a vacancy: The potential's search left paths untried or unsettled that might be lower along c. The search found other magnetic states, lower by up to 0.31 eV in r²SCAN and 0.13 eV in RPBE. Their energies are used, but their structures weren't relaxed again. r²SCAN tends to overstate metals' magnetism. Among the single defects, which set the chemical potentials: The search found other magnetic states, lower by up to 0.41 eV in r²SCAN, 0.12 eV in PBEsol and 0.20 eV in RPBE. Their energies are used, but their structures weren't relaxed again. r²SCAN tends to overstate metals' magnetism.", "r²SCAN": 3.04, "PBEsol": 2.66, "RPBE": 2.47}, {"member": "stoichiometric", "note": "For the Al antisite with a vacancy: The potential's search left paths untried or unsettled that might be lower along c. Among the single defects, which set the chemical potentials: The search found other magnetic states, lower by up to 0.41 eV in r²SCAN, 0.12 eV in PBEsol and 0.20 eV in RPBE. Their energies are used, but their structures weren't relaxed again. r²SCAN tends to overstate metals' magnetism.", "r²SCAN": 4.39, "PBEsol": 4.22, "RPBE": 3.87}, {"member": "0.2 at.% more Al", "note": "For the Al antisite with a vacancy: The potential's search left paths untried or unsettled that might be lower along c. Among the single defects, which set the chemical potentials: The search found other magnetic states, lower by up to 0.41 eV in r²SCAN, 0.12 eV in PBEsol and 0.20 eV in RPBE. Their energies are used, but their structures weren't relaxed again. r²SCAN tends to overstate metals' magnetism.", "r²SCAN": 3.81, "PBEsol": 3.68, "RPBE": 3.34}], "agreement": {"margin": 0.05, "all methods": {"on_each_member's_sign": {"agree": 3, "disagree": 0}, "on_each_pair's_order": {"agree": 3, "disagree": 0}}, "PBEsol against r²SCAN": {"on_each_member's_sign": {"agree": 3, "disagree": 0}, "on_each_pair's_order": {"agree": 3, "disagree": 0}, "mean_difference": -0.227, "mean_absolute_difference_as_percent_of_the_mean_size": 6.0, "mean_absolute_difference_in_changes_between_members_as_percent_of_their_mean_size": 18.5}, "RPBE against r²SCAN": {"on_each_member's_sign": {"agree": 3, "disagree": 0}, "on_each_pair's_order": {"agree": 3, "disagree": 0}, "mean_difference": -0.52, "mean_absolute_difference_as_percent_of_the_mean_size": 13.9, "mean_absolute_difference_in_changes_between_members_as_percent_of_their_mean_size": 7.4}}}]}